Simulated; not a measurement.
{"formula": "Li2SiSeS2", "space_group": "Cmc2_1", "property": "band gap", "method": {"name": "HSE06, without phonons or spin–orbit coupling, but for the values that name the coupling", "program": "dft", "known_error": "In our tests on 150 semiconductors to which it gave 1 to 4 eV, HSE06 missed the measured gap by 0.3 eV on average, and was up to about 1 eV too narrow in ionic ones."}, "notes": ["HSE06's band edges were sought on its k-mesh, at points where the ground state's bands lie at or near their edges, and where its own levels pointed to a narrower gap. So a place that symmetry doesn't fix is usually taken from those bands, and is only rough.", "Coordinates of k are in the reciprocal axes of the conventional cell."], "values": {"band_gap_eV": 3.96, "gap_type": "indirect", "valence_top_at": "Γ", "conduction_bottom_at": "near k = (1, 0.29, 0.33)", "least_direct_gap_eV": 4.03, "least_direct_gap_at": "near k = (1, 0.29, 0.33)", "band_gap_with_spin_orbit_eV": 3.94}, "structure": {"cell": {"a": 11.612, "b": 6.856, "c": 6.245}, "sites": [["Li", "8b", 0.1727, 0.1474, 0], ["Si", "4a", 0, 0.3279, 0.4669], ["Se", "4a", 0, 0.351, 0.8454], ["S", "8b", 0.1525, 0.1887, 0.3824]], "relaxed_in": "r²SCAN", "starting_structure": "a guess, made by putting other elements into another crystal's structure, and relaxing or resizing it with learned potentials"}, "ground_state": {"method": "r²SCAN", "program": "dft", "energy_above_hull_meV_per_atom": 1, "band_gap_eV": 3.35, "magnetic_order": "none"}, "notes_on_the_results": {"notes": ["The gap with spin–orbit coupling is HSE06's, less the 0.02 eV that the coupling takes from the gap in r²SCAN on this structure."]}, "run_times": {"this_property": ["HSE06 single point with band energies (12 atoms, 3×3×3 k-mesh, bands at 8 k-points): 17 s on 16 vCPUs (AMD EPYC).", "r²SCAN+SOC single point with band energies (12 atoms, 36 k-points, with a search for the band edges over many further k-points): 24 s on 16 vCPUs (AMD EPYC).", "Together these used 11 vCPU-minutes.", "Of these, the runs added for a study of the band edges with spin–orbit coupling (methods run: r²SCAN+SOC) used 6.4 vCPU-minutes.", "A calculation may also rest on runs that weren't added for it."]}}